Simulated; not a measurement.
{"film": "amorphous InGaZnO₄ (cooled at 3 K/ps)", "defect": "an added N₂ molecule", "series": "N₂ molecules in amorphous InGaZnO₄ (cooled at 3 K/ps), from site to site", "method": "Plane-wave PAW DFT in our DFT code, at the one k-point (¼, ¼, ¼) and at the film's own fixed lattice. r²SCAN found the structures, with the middle of a smooth cutoff at 330 eV in the searches and then at 540 eV. HSE06, DD-PBE0 and HISS are single points at those structures, at 510 eV. DD-PBE0 has 1/ε∞ = 0.275 of exact exchange, by the film's calculated ε∞, and HISS is a double range-separated hybrid. An even number of electrons was relaxed without spin, and then tested for a lower magnetic state in r²SCAN, but not in the hybrids. \"HSE06, relaxed\" is no single point, but has each structure converged again in HSE06. At each charge DFT relaxed starting structures about the site. Where a first round of those gave a form of the wanted sort, with an even number of electrons, a learned potential proposed more. The lowest form of that sort was taken, which needn't be the lowest in the cell. Where hops were searched, it then settled, step by step, into any lower minimum that it reaches with its charge kept, either over less than 0.2 eV or, if that minimum is no hop away, by a way no higher than its lowest hop. The film wasn't annealed about it. Only whole, neutral N₂ was searched. The first starts lay within about 3.5 Å of the chosen O, and were followed wherever they relaxed to. No dispersion correction was added, which would lower a molecule's energy in the film. Its turning and rattling are treated as harmonic vibrations, which is crude in a wide void. A hop moves the defect by over 1.5 Å, or changes which anions are bonded to each other. It keeps its charge all the way, and in r²SCAN has a barrier back of at least 0.15 eV. Ways on which the charge leaves for a band weren't aimed at, and don't count. A hop may only cross the void that it's in, and leaving that can take several times as much, so the lowest doesn't show how mobile it is. It starts beside its cell's widest void, so the barriers to leaving that are probably higher than those between narrower places. A hop's barrier is r²SCAN's highest saddle over the start, with no zero-point energy or correction for images. Where it has several, those within 0.1 eV of that one were tested too, and some lower ones, as where its prefactor is large. Its rate adds the waiting time over any of them that lengthens the wait by a quarter or more in some method. An untested one may still be the slowest. A rate is along that one way, and counts no time in any minimum but the start. A hop's end may fall further. A single hop may be undone, so these aren't the activation energies of diffusion. Climbing-image nudged elastic bands (NEBs) ran towards the likeliest neighbouring minima. A saddle was sought at each hump, and any that converged was relaxed down both sides, until saddles, or NEBs with no hump, joined the two ends, or a few rounds had run. The lowest hops found are given, with each sort of end in turn. Rates are from harmonic transition-state theory with quantum modes and no thermal expansion, times Skodje and Truhlar's tunnelling factor for a parabolic barrier. A prefactor is one saddle's rate divided by exp(−barrier/kT), so it includes the zero-point energy, which the barrier leaves out. Every method's rate has r²SCAN's prefactor, in which any other mode within 15 cm⁻¹ of zero counts as 15. The modes are the whole cell's, at the lower cutoff. Structures and charges are r²SCAN's. A way that was still unjoined after a few rounds of NEBs was dropped, unless those put it under every joined hop, in which case more were run. In, Ga and Zn count as bonded to O, F or N within 2.65, 2.35 and 2.5 Å, and to Cl within 0.35 more. Two anions are bonded within 2.1 Å, or 2.3 with Cl. A metal's count of O leaves out an added O₂. Its bond to O is broken or made if it passes that length by 0.15 Å on both sides.", "film's_making": "The film is modelled by 8 cubic, periodic and stoichiometric cells of 168 atoms, with no surface and no hydrogen of their own. A learned potential cooled each from a melt, at 3 K/ps from 1,900 to 700 K, at no pressure. r²SCAN relaxed the cells to zero pressure, though a cube keeps a shear stress of about 1 GPa, and aged them: it put a vacancy (neutral, and +2) or a proton at each O, or a hydride beside each metal atom, relaxed, undid that and relaxed again, and kept any form that was over 0.04 eV lower with no O–O or metal–metal bond. A wider search can still find lower ones. A sputtered or ALD film isn't made so, and its structure may differ.", "known_errors": "At 14 sites of seven such defects in two compositions, r²SCAN's search was repeated with about twice the starts and paths. Two, of F and Cl in an O's place, found lower starts and hadn't ended. Of the others' 14 lowest barriers, eight stayed within 0.05 eV, and six fell, by 3 to 23%, so a lower hop is often missed. Converged again in cells four times as large, in r²SCAN at the lower cutoff, 13 barriers moved by 0.06 eV (root mean square; 4% of their mean), and one of them by about 20%. Another, which moves 26 atoms, didn't converge there. At the same structures, 94 r²SCAN barriers, none of them O₂'s, differed in VASP by 0.05 eV (root mean square; 4% of their mean), and the oxide ion's by 9%. Against the RPA at the same structures, 131 barriers of F, Cl, N₂ and the oxide ion differed by 8% in r²SCAN, 4% in HSE06, 5% in DD-PBE0 and 14% in HISS (root mean squares, over their mean of 1.3 eV). These defects' prefactors weren't tested, and nor was the harmonic approximation.", "lab_check": "We know of no measured barrier or rate that is surely this defect's, so these values are unchecked.", "cell": {"atoms": "In24 Ga24 Zn24 O96", "side_Å": 12.86, "film's_density_g/cm³": 5.88}, "site": "cell 1, site 96, an O that was chosen beside its cell's widest void", "charges": [{"charge": "0", "start": {"it_is": "an N₂ molecule", "bonds": ["N–N at 1.095 Å"], "its_anions": [{"atom": "N", "its_metals_(and_how_many_O_each_has)": "In at 2.54 Å (5 O)", "Bader_charge_e": -0.1}, {"atom": "N", "its_metals_(and_how_many_O_each_has)": "none", "Bader_charge_e": -0.01}]}, "search": "12 relaxations at neighbouring places, 15 NEBs and 10 saddles, some of which may be the same", "hops": [{"hop": "N₂ moves to another place", "its_move_Å": 4.3, "saddles_on_the_way": 1, "film's_change": {"furthest_move": "N by 4.32 Å", "move_over_0.5_Å": "2 N, 1 Zn and 1 O", "bonds_broken": "1 In–O and 1 Zn–O", "bonds_made": "1 Zn–O"}, "saddle": {"its_unstable_mode_moves_most": "N", "bonds": ["N–N at 1.100 Å"], "its_anions": [{"atom": "N", "its_metals_(and_how_many_O_each_has)": "Zn at 2.48 Å (4 O)", "Bader_charge_e": -0.07}, {"atom": "N", "its_metals_(and_how_many_O_each_has)": "none", "Bader_charge_e": -0.04}], "atoms_within_3.5_Å_of_the_moving_N_xyz": "N 0.00 0.00 0.00; N 0.94 -0.55 -0.12; O 0.82 2.37 -0.08; O -1.15 -2.01 -1.08; In 1.45 1.53 1.66; O 0.31 -1.93 1.90; Zn -0.07 -1.23 -2.59; In -1.60 -2.23 1.12; O 1.60 -0.12 -2.66; Zn 3.01 0.22 -1.26; In -0.45 3.00 -1.45; O 3.19 1.01 0.61; O -3.41 -0.15 -0.50", "imaginary_wavenumber_cm⁻¹": 66}, "end": {"it_is": "an N₂ molecule", "bonds": ["N–N at 1.095 Å"], "its_anions": [{"atom": "N", "its_metals_(and_how_many_O_each_has)": "none", "Bader_charge_e": -0.07}, {"atom": "N", "its_metals_(and_how_many_O_each_has)": "In at 2.49 Å (4 O)", "Bader_charge_e": -0.06}]}, "end_over_the_start_eV": {"r²SCAN": 0.72, "HSE06": 0.61, "DD-PBE0": 0.58, "HISS": 0.45, "HSE06, relaxed": 0.61}, "barrier_eV": {"r²SCAN": 1.44, "HSE06": 1.36, "DD-PBE0": 1.34, "HISS": 1.3, "HSE06, relaxed": 1.36}, "barrier's_range_across_methods": {"eV": 0.14, "percent_of_their_mean": 10}, "zero-point_change_eV": 0.03, "rates": {"100 °C": {"prefactor_THz": 2.4, "log10_of_the_rate_per_second": {"r²SCAN": -7.0, "HSE06": -6.0, "DD-PBE0": -5.7, "HISS": -5.2, "HSE06, relaxed": -6.0}, "range_in_decades": 1.8}, "250 °C": {"prefactor_THz": 3.0, "log10_of_the_rate_per_second": {"r²SCAN": -1.4, "HSE06": -0.7, "DD-PBE0": -0.5, "HISS": -0.1, "HSE06, relaxed": -0.6}, "range_in_decades": 1.3}, "400 °C": {"prefactor_THz": 3.2, "log10_of_the_rate_per_second": {"r²SCAN": 1.7, "HSE06": 2.3, "DD-PBE0": 2.5, "HISS": 2.8, "HSE06, relaxed": 2.3}, "range_in_decades": 1.0}}}], "barriers_of_the_other_hops_that_were_found,_in_r²SCAN_at_the_lower_cutoff_eV": [2.02, 3.17]}], "note_on_the_runs": "A run of rough relaxations has up to four, with the time of all and the steps of the longest.", "run_times": ["rough r²SCAN relaxations of a search, in our DFT code, 3 runs (170 atoms): 429 to 1,116 s each on 4 vCPUs (AMD EPYC, Intel Xeon).", "rough r²SCAN bands, with their saddles and descents, in our DFT code, 15 runs (170 atoms): 151 to 3,196 s each on 4 vCPUs (AMD EPYC, Intel Xeon).", "r²SCAN saddle search and single point, in our DFT code (170 atoms): 369 s on 8 vCPUs (Intel Xeon).", "single points in HSE06, DD-PBE0, HISS, with the search for lower states, in our DFT code, 2 runs (170 atoms): 40 to 62 s each on one H100.", "HSE06 saddle search and single point, in our DFT code (170 atoms): 33 s on one H100.", "r²SCAN relaxation and single point, in our DFT code (170 atoms): 286 s on 8 vCPUs (AMD EPYC).", "HSE06 relaxation and single point, in our DFT code (170 atoms): 24 s on one H100.", "the whole cell's rough r²SCAN force constants, by finite differences, in our DFT code, 2 runs (170 atoms): 207 to 261 s each on one H100."]}